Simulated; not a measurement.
{"formula": "Al(TeO3)F", "space_group": "P2_1/c", "property": "elastic stiffness", "method": {"name": "r²SCAN, from the stresses under strains of about 1% with the atoms relaxed, at 0 K", "program": "dft", "known_error": "In our tests of r²SCAN on semiconductors and insulators without moments, the bulk modulus was typically 6% from the measured one (167 crystals), and the shear modulus 4%, mostly too high (57)."}, "notes": ["The constants are the independent ones, in Voigt's notation, with x along a and y in the plane of a and b.", "The first three moduli are a polycrystal's, as Hill's means of Reuss's and Voigt's bounds, and they give the sound speeds and the Debye temperature. The hydrostatic bulk modulus is a single crystal's, in the limit of zero pressure. The minimum conductivity is Cahill's estimate of what vibrations alone would carry in the same solid fully disordered, at high temperature, and isn't the crystal's.", "An elastically stable crystal can still have unstable vibrations.", "The values leave out spin–orbit coupling.", "The remaining notes are on the crystal's structure and ground state.", "The gap in r²SCAN is typically 20 to 30% too narrow, by our tests.", "With spin–orbit coupling a gap in r²SCAN is usually too narrow, so it needn't be nearer the real one than the gap without."], "values": {"bulk_modulus_GPa": 89.8, "shear_modulus_GPa": 59.0, "young_modulus_GPa": 145, "poisson_ratio": 0.23, "elastically_stable": true, "elastic_constants_GPa": {"C11": 119, "C12": 42.6, "C13": 64.6, "C22": 148, "C23": 61.3, "C33": 257, "C44": 68.6, "C55": 71.5, "C66": 48.4, "C15": -2.4, "C25": 12.9, "C35": 1.9, "C46": 4.7}, "density_g_per_cm3": 5.04, "hydrostatic_bulk_modulus_GPa": 84.1, "bulk_modulus_bounds_GPa": [84.1, 95.6], "shear_modulus_bounds_GPa": [56.7, 61.4], "universal_anisotropy_index": 0.55, "bulk_over_shear_modulus": 1.52, "young_moduli_along_x_y_z_GPa": [96.9, 124, 211], "linear_compressibilities_along_x_y_z_per_TPa": [6.06, 4.54, 1.29], "longitudinal_sound_speed_km_per_s": 5.78, "transverse_sound_speed_km_per_s": 3.42, "mean_sound_speed_km_per_s": 3.79, "debye_temperature_K": 491, "minimum_lattice_thermal_conductivity_W_per_m_K": 1.3}, "structure": {"cell": {"a": 5.051, "b": 4.874, "c": 12.365, "beta": 106.39}, "sites": [["Al", "4e", 0.1043, 0.2466, 0.0669], ["Te", "4e", 0.3225, 0.1925, 0.8316], ["O", "4e", 0.0752, 0.0758, 0.696], ["O", "4e", 0.1102, 0.0627, 0.9296], ["O", "4e", 0.4507, 0.1245, 0.1504], ["F", "4e", 0.226, 0.5596, 0.0105]], "relaxed_in": "r²SCAN", "starting_structure": "a guess, made by putting other elements into another crystal's structure, and relaxing or resizing it with learned potentials"}, "ground_state": {"method": "r²SCAN", "program": "dft", "energy_above_hull_meV_per_atom": 0, "magnetic_order": "none"}, "run_times": {"this_property": ["r²SCAN relaxation in a fixed cell for the elastic constants, 9 runs (24 atoms, 60 k-points): from 12 s (4 steps) to 38 s (6 steps) on 16 vCPUs (AMD EPYC), summing to 3.5 min."]}}